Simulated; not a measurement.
{"formula": "YRh2P", "space_group": "Cmcm", "property": "plasma frequency and Fermi velocity", "method": {"name": "r²SCAN", "program": "The DFT code and BoltzTraP2 26.3.1", "known_error": "In our tests on 28 metals, its plasma frequencies missed the measured ones by 13% in the median and were mostly too high, most of all in the magnets Fe and FeSn, at 1.7 and 2.6 times the measured."}, "notes": ["BoltzTraP2 interpolated the bands from 1770 irreducible k-points. The sums over the Fermi surface are at 300 K, without spin–orbit coupling. The plasma frequency is Drude's, unscreened. All electrons are taken to have one mean free path λ, which isn't calculated. Correlations that make electrons heavier are left out."], "structure": {"cell": {"a": 3.898, "b": 17.712, "c": 3.938}, "sites": [["Y", "4c", 0, 0.1007, 0.25], ["Rh", "4c", 0, 0.453, 0.25], ["Rh", "4c", 0, 0.7499, 0.25], ["P", "4c", 0, 0.3265, 0.25]], "relaxed_in": "r²SCAN", "starting_structure": "a guess, made by putting other elements into another crystal's structure, and relaxing or resizing it with learned potentials"}, "values": {"plasma_frequency_eV": 3.55, "rms_fermi_velocity_1e5_m_per_s": 4.57, "resistivity_times_mean_free_path_1e-16_ohm_m2": 19.4, "lowest_plasma_frequency_eV": 2.87, "highest_plasma_frequency_eV": 4.23, "resistivity_times_mean_free_path_along_best_axis_1e-16_ohm_m2": 14.4, "resistivity_times_mean_free_path_along_worst_axis_1e-16_ohm_m2": 31.6}, "ground_state": {"method": "r²SCAN", "program": "dft", "energy_above_hull_meV_per_atom": 0, "magnetic_order": "none"}, "notes_on_the_results": {"notes": ["The plasma frequency is 4.23 eV along c, 3.41 along a and 2.87 along b, with a root mean square of 3.55. On their own k-mesh, these sums have 0.39 states per eV and atom at the Fermi level.", "The resistivity times λ is 14.4 × 10⁻¹⁶ Ω m² along c, 18.6 along a and 31.6 along b, with a harmonic mean of 19.4."]}, "run_times": {"this_property": ["r²SCAN single point with band energies (8 atoms, 360 k-points, bands at 112 k-points): 19 s on 4 vCPUs (AMD EPYC).", "r²SCAN single point with band energies, 7 runs (8 atoms, 360 k-points): from 11 s (bands at 292 k-points) to 19 s (bands at 709 k-points) on 16 vCPUs (AMD EPYC), summing to 1.8 min.", "BoltzTraP2, band interpolation and Boltzmann transport, 4 runs (8 atoms, 5 bands): from 4 s (112 irreducible k-points) to 23 s (1,770 irreducible k-points) on 4 vCPUs (AMD EPYC), summing to 40 s.", "Together these used 32 vCPU-minutes."]}}